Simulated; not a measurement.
{"title": "Ordered monolayers of R–Si(OH)₃ (R = pentafluorophenyl) on α-quartz SiO₂(0001) with 9.7 geminal silanols per nm²", "method": "Plane-wave PAW DFT in VASP 6.6.1, at 0 K with no vibrations. rev-vdW-DF2 relaxed the structures, and r²SCAN+rVV10, optB88-vdW and BEEF-vdW are single points on those. The three vdW-DFs use VASP's recommended PAW datasets at 500 eV, and r²SCAN+rVV10 harder ones at 600 eV. The single points have real-space projectors, a dipole correction and on a metal a finer mesh of k-points than the relaxations. Smearing is Gaussian, of 0.15 eV on a metal and otherwise 0.03, and energies are extrapolated to none. At each density, rigid molecules with extended chains were packed from random starts, the learned potential PET-MAD-S with D3 relaxed and varied the best of those, and DFT relaxed the lowest few. The free molecule is the lowest of up to four conformers, with its chain extended.", "known_errors": "This kind of calculation missed our marks against measured monolayers, each of which was compared at its measured density, or else at the one with the lowest energy per molecule. For 33 layers the change of work function was off by 0.5 to 0.6 eV (69 to 87%, by the functional), mostly too negative, which is about as poor as guessing one value. Only 8 of those were measured from a clean face, and there rev-vdW-DF2 was off by 0.4 eV (56%). The tilts of 22 were off by 23° (109%), mostly too large. The thicknesses of 13 were off by 18%, and the densities of 18 by 19%, both mostly too small. The energies are unchecked. A second, harder search of 55 random layers found a packing over 0.1 eV lower for 3 of them, by up to 0.3 eV (16%). It moved their changes of work function, which depend strongly on the packing, by about 0.14 eV (12%) on average, and by up to 1.6 eV. Finer k-points moved 16 layers' energies by at most 0.02 eV (0.3% on average). The layer is a perfect crystal with at most three molecules in its cell, on a flat face. So small a cell can space the heads unevenly, which overstates a layer's crowding. A real layer has disordered chains, domains and pinholes, and may rebuild the face, as thiolates do on Cu, Ag and Au by binding adatoms. The search started from the stated form of the head, with acidic protons free to move, so another form may be lower. No barrier to forming the layer, or to its falling apart, was calculated. The energies leave out the entropy that a gas loses on binding, and any solvent, so they don't by themselves say which density forms. Its silanols aren't condensed with each other, as a real silane layer's partly are.", "face": {"name": "α-quartz SiO₂(0001) with 9.7 geminal silanols per nm²", "made": "The slab was cut from the bulk crystal, with five planes of Si. Its lowest layers are held at the bulk's places, and their cut bonds are capped with OH. Its top was annealed with the learned potential PET-MAD-S 1.6, and r²SCAN+rVV10 then chose among several forms. It keeps the lattice constants of r²SCAN+rVV10, and was relaxed again in each layer's own cell."}, "molecule": {"formula": "C₆H₃F₅O₃Si", "smiles": "O[Si](O)(O)c1c(F)c(F)c(F)c(F)c1F", "R": "pentafluorophenyl"}, "equation": "O–H* + R–Si(OH)₃ → O–Si(OH)₂R* + H₂O", "notation": "* marks what is on the face, and a negative energy is downhill from the clean face and the gas. A tilt is from the face's normal, and the thickness runs from the clean face's highest atom to each molecule's highest, both other than H, and is averaged over the cell's molecules. The change of work function is that of the vacuum level over the face, against that under the slab. It leaves out band bending.", "layers": [{"molecules_per_nm²": 3.25, "area_per_molecule_Å²": 30.8, "molecules_in_the_cell": 2, "k_points": "2×2", "energy_of_the_equation_per_molecule_eV": {"rev-vdW-DF2": -0.57, "r²SCAN+rVV10": -0.73, "optB88-vdW": -0.87, "BEEF-vdW": -0.34}, "energy_per_area_in_rev-vdW-DF2_eV_per_nm²": -1.8, "change_of_work_function_eV": {"rev-vdW-DF2": 0.33, "r²SCAN+rVV10": 0.31, "optB88-vdW": 0.34, "BEEF-vdW": 0.36}, "tilt_of_each_tail_degrees": [49, 34], "thickness_Å": 6.7, "each_molecule's_bonds_to_the_face_Å": ["Si–O 1.63", "Si–O 1.65"], "packings_relaxed_with_the_potential": 80, "DFT's_other_packings_above_it_eV_per_molecule": [0.01, 0.15], "notes_on_the_results": {"doubts": ["One of the face's O has moved by 1.0 Å under the layer, and the values include that change of the face."]}}, {"molecules_per_nm²": 2.44, "area_per_molecule_Å²": 41.0, "molecules_in_the_cell": 1, "k_points": "2×4", "energy_of_the_equation_per_molecule_eV": {"rev-vdW-DF2": -0.72, "r²SCAN+rVV10": -0.84, "optB88-vdW": -0.98, "BEEF-vdW": -0.56}, "energy_per_area_in_rev-vdW-DF2_eV_per_nm²": -1.7, "change_of_work_function_eV": {"rev-vdW-DF2": 0.1, "r²SCAN+rVV10": 0.09, "optB88-vdW": 0.1, "BEEF-vdW": 0.11}, "tilt_of_each_tail_degrees": [51], "thickness_Å": 5.8, "each_molecule's_bonds_to_the_face_Å": ["Si–O 1.63"], "packings_relaxed_with_the_potential": 72, "DFT's_other_packings_above_it_eV_per_molecule": [0.0, 0.06]}], "between_the_densities": {"molecules_per_nm²_with_the_lowest_energy_per_molecule": {"rev-vdW-DF2": 2.44, "r²SCAN+rVV10": 2.44, "optB88-vdW": 2.44, "BEEF-vdW": 2.44}, "one_density_is_within_0.05_eV_of_the_lowest_in_every_method": true, "energy_of_each_added_molecule_eV": {"from 2.44 to 3.25 per nm²": {"rev-vdW-DF2": -0.1, "r²SCAN+rVV10": -0.4, "optB88-vdW": -0.5, "BEEF-vdW": 0.3}}, "note": "An added molecule's energy is a small difference between two layers, which magnifies their errors several times."}, "structure_of_one_layer": {"molecules_per_nm²": 3.25, "cell_Å": [[-8.279, -1.593, 0.0], [5.519, -6.373, 0.0], [0.0, 0.0, 36.0]], "atoms_Å": ["Si 0.43 -2.22 2.10 held", "O -6.88 -2.67 2.70 held", "O -4.55 -1.65 3.29 held", "Si -5.81 -2.45 3.89 held", "O -5.30 -3.87 4.48", "O -6.52 -1.61 5.11", "Si 2.67 -3.31 5.70", "O 1.15 -3.13 6.25", "O -4.53 -4.64 6.90", "Si 0.49 -2.23 7.43", "O -6.68 -2.74 7.91", "O -3.71 -6.17 8.93", "Si -5.85 -2.39 9.26", "O 1.22 -3.15 1.00 held", "H 0.92 -4.08 1.01 held", "O -0.74 -1.32 1.44 held", "H -1.64 -1.59 1.19 held", "O 2.73 -5.37 10.79", "O -5.43 -3.72 10.09", "H -4.70 -3.61 10.78", "Si -3.25 -5.40 2.10 held", "O -2.28 -4.27 2.70 held", "O 0.05 -3.24 3.29 held", "Si -1.21 -4.04 3.89 held", "O -0.75 -5.46 4.53", "O -1.94 -3.22 5.10", "Si -1.04 -6.49 5.76", "O -2.48 -6.23 6.50", "O 0.09 -6.26 6.92", "Si -3.24 -5.31 7.62", "O -2.25 -4.16 8.23", "O -4.52 -1.56 8.82", "Si -1.07 -4.02 9.36", "O -2.46 -6.34 1.00 held", "H -2.76 -7.26 1.01 held", "O -4.42 -4.51 1.44 held", "H -5.32 -4.77 1.19 held", "O -6.86 -1.42 10.15", "H -7.82 -1.68 10.05", "O -0.49 -5.41 9.94", "H -0.95 -6.31 9.91", "Si 1.35 -7.00 2.10 held", "O 2.32 -5.86 2.70 held", "O -3.63 -6.43 3.29 held", "Si 3.38 -5.63 3.89 held", "O -1.64 -0.70 4.46", "O 2.74 -4.82 5.13", "Si -1.96 -1.71 5.70", "O -3.41 -1.44 6.38", "O -0.83 -1.50 6.84", "Si 1.40 -6.96 7.57", "O 2.41 -5.84 8.17", "O 0.15 -3.18 8.71", "Si 3.48 -5.69 9.39", "O -3.38 -1.56 1.00 held", "H -3.68 -2.48 1.01 held", "O 0.18 -6.10 1.44 held", "H -0.72 -6.37 1.19 held", "O -1.61 -3.12 10.65", "O -1.10 -0.64 9.64", "H -1.42 -1.42 10.16", "Si 2.24 -4.70 12.19", "O 1.26 -3.42 11.94", "O 3.58 -4.19 13.03", "C 1.36 -5.86 13.36", "C 1.16 -5.47 14.69", "F 1.59 -4.26 15.12", "C 0.52 -6.29 15.62", "F 0.36 -5.89 16.89", "C 0.02 -7.52 15.20", "F -0.61 -8.32 16.08", "C 0.15 -7.92 13.87", "F -0.44 -9.07 13.47", "C 0.83 -7.09 12.98", "F 0.94 -7.47 11.68", "H 1.60 -2.81 11.23", "H 4.40 -4.72 13.07", "Si -2.10 -3.66 12.14", "O -3.74 -3.61 12.10", "O -1.63 -5.20 12.44", "C -1.58 -2.57 13.58", "C -1.97 -3.01 14.85", "F -2.64 -4.19 14.97", "C -1.73 -2.30 16.02", "F -2.13 -2.77 17.22", "C -1.08 -1.07 15.94", "F -0.85 -0.34 17.04", "C -0.69 -0.59 14.69", "F -0.08 0.62 14.59", "C -0.93 -1.35 13.55", "F -0.54 -0.80 12.36", "H -4.18 -4.36 12.61", "H -1.03 -5.54 11.75"]}, "run_times": ["rev-vdW-DF2 relaxation of a molecule in VASP, with the learned potential PET-MAD-S choosing the steps, 2 runs (18 atoms): 973 to 1,180 s each on 32 vCPUs (AMD EPYC).", "single points of a molecule in VASP, in rev-vdW-DF2, optB88-vdW, BEEF-vdW (18 atoms): 1,552 s on 32 vCPUs (AMD EPYC).", "single points of a molecule in VASP, in r²SCAN+rVV10 (18 atoms): 356 s on 32 vCPUs (AMD EPYC).", "single points of a molecule in VASP, in rev-vdW-DF2, optB88-vdW (18 atoms): 1,046 s on 32 vCPUs (AMD EPYC).", "rev-vdW-DF2 relaxation of a molecule in VASP, with the learned potential PET-MAD-S choosing the steps (3 atoms): 206 s on 8 vCPUs (AMD EPYC).", "single points of a molecule in VASP, in rev-vdW-DF2, optB88-vdW, BEEF-vdW (3 atoms): 410 s on 8 vCPUs (AMD EPYC).", "single points of a molecule in VASP, in r²SCAN+rVV10 (3 atoms): 295 s on 8 vCPUs (AMD EPYC).", "search over packings with the learned potential PET-MAD-S and D3 (93 atoms): 1,305 s on 32 vCPUs (AMD EPYC).", "rev-vdW-DF2 relaxation in VASP, with the learned potential PET-MAD-S choosing the steps, 9 runs (57 to 93 atoms): 477 to 1,265 s each on 32 vCPUs (AMD EPYC, Intel Xeon).", "single points in VASP, in rev-vdW-DF2, optB88-vdW, BEEF-vdW, 3 runs (57 to 93 atoms): 444 to 569 s each on 32 vCPUs (AMD EPYC).", "single points in VASP, in r²SCAN+rVV10, 4 runs (42 to 93 atoms): 414 to 745 s each on 32 vCPUs (AMD EPYC).", "single points in VASP, in rev-vdW-DF2, with spin, 2 runs (57 to 93 atoms): 295 to 352 s each on 32 vCPUs (AMD EPYC).", "search over packings with the learned potential PET-MAD-S and D3 (57 atoms): 556 s on 16 vCPUs (AMD EPYC).", "rev-vdW-DF2 relaxation in VASP, with the learned potential PET-MAD-S choosing the steps, 2 runs (42 atoms): 476 to 746 s each on 16 vCPUs (AMD EPYC).", "single points in VASP, in rev-vdW-DF2, optB88-vdW, BEEF-vdW (42 atoms): 645 s on 16 vCPUs (AMD EPYC)."]}